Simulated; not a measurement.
{"material": "P3₁21 Se(10-10) on P-3m1 La₂O₃(0001)", "family": "junctions of semiconductors and insulators", "design": {"substrate": "La2O3", "film": "Se", "fit": 1}, "method": "One abrupt interface between two stoichiometric slabs in vacuum, at 0 K, with the film strained to the substrate. Indices are on the axes of each space group's standard setting. Each crystal was relaxed beforehand in r²SCAN+rVV10 in VASP. The learned potential PET-MAD ranked its faces and endings, and with D3 chose the arrangement, and but for magnetic metals and some other magnets set the film's thinning and inner displacements and each slab's far face, which DFT holds as they are. r²SCAN+rVV10 in our DFT code (PAW, 480 eV, dipole correction) relaxed up to 6 Å on each side of the interface, and the same atoms of each slab alone, for up to three pairs of endings. The values are those of the pair with the highest work of separation less the cost of its two cuts, which is the potential's less what the bare slabs gain in DFT. Band edges are those of the unstrained bulk crystals in HSE06, plus any spin–orbit shift from r²SCAN in VASP, lined up by the atoms' potentials in each slab's middle, and followed to the interface along any field there.", "check_against_measurements": {"summary": "The valence offsets were compared with published measurements on 103 pairs, whatever face was measured, and the conduction offsets on 40, many of them derived from measured gaps. They were 0.91 and 0.93 eV off (root mean square). Half of the valence offsets were within 0.38 eV, but 19 missed by over 1 eV, and the worst by 3.9 eV. Sorted afterwards, those with a face that is said to be made neutral by a partly filled plane, or with a warning of a field, did no better than predicting no change, and those with a gap of over 6 eV were about 1.2 eV off. The work and the dipole are unchecked. About a fifth of the library was added after this comparison: most of its magnets, ordered alloys and semimetals, every crystal of over 24 atoms, and those with Pr, Nd or a noble gas.", "properties": {"valence offset": {"bar": "missed, with a mean error in a change of 0.92 eV, against a bar of 0.35 and 1.76 for predicting no change", "least_change_taken_as_resolved": "0.95 eV"}, "conduction offset": {"bar": "missed, with a mean error in a change of 0.70 eV, against a bar of 0.35 and 1.42 for predicting no change", "least_change_taken_as_resolved": "0.95 eV"}}}, "warnings": ["Nothing tests how far the two crystals would react in time, or whether this interface could be grown. Other faces, endings or oxygen contents can give very different values."], "substrate": {"formula": "La2O3", "space_group": "P-3m1", "lattice_lengths_A": [3.924, 3.924, 6.077], "face": "(0001)", "cells_in_the_ending": 1, "outer_planes_before_relaxing": "O, La at 0.7 Å, O at 2.1 Å", "on_the_relaxed_bare_face": "each element's outermost atom lies at a depth of 0.0 Å for O and 0.6 Å for La", "hse06_gap_eV": 5.27, "r2scan_rvv10_gap_without_spin_orbit_coupling_eV": 4.18, "spin_orbit_coupling_included": true, "bare_ionisation_energy_eV": 6.37, "bare_electron_affinity_eV": 1.09}, "film": {"formula": "Se", "space_group": "P3_121", "lattice_lengths_A": [4.312, 4.312, 5.031], "face": "(10-10)", "cells_in_the_ending": 1, "outer_planes_before_relaxing": "Se, Se at 0.9 Å, Se at 1.7 Å", "note": "The lattice lengths are the unstrained crystal's, and the bare levels the strained film's.", "hse06_gap_eV": 1.57, "r2scan_rvv10_gap_without_spin_orbit_coupling_eV": 1.09, "spin_orbit_coupling_included": true, "bare_ionisation_energy_eV": 5.48, "bare_electron_affinity_eV": 3.91}, "fit": "4 cells of Se(10-10) on 7 of La₂O₃(0001), with [2-42-3] along [5-4-10], in 93.3 Å² and 177 atoms; the film is strained by +4.3% and +3.2% in the plane and −3.7% along its normal", "values": {"valence_offset_eV": 0.97, "conduction_offset_eV": -2.73, "work_of_separation_J_per_m2": 0.38, "shortest_distance_across_A": 2.72, "interface_dipole_eV": 0.09, "alignment": "straddling (type I), with the lower conduction edge in Se and the higher valence edge in Se"}, "standard_errors": {}, "definitions": {"valence_offset_eV": "The film's valence edge less the substrate's.", "conduction_offset_eV": "The film's conduction edge less the substrate's.", "work_of_separation_J_per_m2": "The energy to part the interface into two relaxed slabs, with the film still strained.", "shortest_distance_across_A": "The shortest distance between an atom of the substrate and one of the film.", "interface_dipole_eV": "How far joining raises the film's levels against the substrate's, from where a common vacuum level puts them."}, "search": ["the learned potential PET-MAD, with D3's dispersion, relaxed 32 placings, and has a work of separation of 0.59 J/m² for this one", "La₂O₃ ends, before relaxing and in one cell of its face, in O, La at 0.7 Å, O at 2.1 Å", "Se ends, before relaxing and in one cell of its face, in Se, Se at 0.9 Å, Se at 1.7 Å", "Se is chiral, and the search may have laid it in either hand"], "other_endings": [], "bonding": "shortest distance across 2.72 Å (Se–O, the film's atom first); contacts within 1.17 times their covalent radii and 0.7 Å of both atoms' shortest: Se–La 6.4 per nm² at 3.27–3.69 Å", "structure": {"cell_A": [[-1.962, 10.195, 0.0], [-7.848, -6.797, 0.0], [0.0, 0.0, 51.84]], "symbols": "O La O La O O La O La O O La O La O O La O La O O La O La O O La O La O O La O La O O La O La O O La O La O O La O La O O La O La O O La O La O O La O La O O La O La O O La O La O O La O La O O La O La O O La O La O O La O La O O La O La O O La O La O Se Se Se Se Se Se Se Se Se Se Se Se Se Se Se Se Se Se Se Se Se Se Se Se Se Se Se Se Se Se Se Se Se Se Se Se Se Se Se Se Se Se Se Se Se Se Se Se Se Se Se Se Se Se Se Se Se Se Se Se Se Se Se Se Se Se Se Se Se Se Se Se", "substrate_atoms": 105, "positions_from_the_learned_potential_A": [[-5.89, -1.14, 6.7], [-3.93, -2.27, 7.33], [-5.88, -3.39, 8.86], [-5.89, -1.13, 10.36], [-3.92, -2.26, 11.03], [-5.89, -1.13, 12.8], [-3.92, -2.27, 13.45], [-5.89, -3.4, 14.94], [-5.89, -1.13, 16.44], [-3.92, -2.27, 17.09], [-5.9, -1.14, 18.9], [-3.87, -2.21, 19.55], [-6.1, -3.5, 21.07], [-5.97, -1.18, 22.41], [-3.97, -2.24, 22.81], [-7.85, 2.26, 6.7], [-5.89, 1.13, 7.33], [-7.85, 0.01, 8.86], [-7.85, 2.26, 10.36], [-5.88, 1.13, 11.03], [-7.85, 2.27, 12.8], [-5.89, 1.13, 13.45], [-7.85, 0.0, 14.94], [-7.85, 2.27, 16.44], [-5.89, 1.13, 17.09], [-7.83, 2.24, 18.85], [-5.84, 1.15, 19.55], [-7.97, -0.11, 21.07], [-7.88, 2.24, 22.56], [-5.85, 1.12, 22.84], [-3.93, 2.26, 6.7], [-1.96, 1.13, 7.33], [-3.92, 0.01, 8.86], [-3.93, 2.26, 10.36], [-1.96, 1.13, 11.03], [-3.92, 2.27, 12.8], [-1.96, 1.13, 13.45], [-3.92, 0.0, 14.94], [-3.92, 2.27, 16.44], [-1.96, 1.13, 17.09], [-3.92, 2.3, 18.83], [-1.99, 1.14, 19.56], [-3.87, 0.06, 20.81], [-3.9, 2.32, 22.54], [-1.99, 1.11, 23.04], [-5.89, 5.66, 6.7], [-3.93, 4.53, 7.33], [-5.88, 3.4, 8.86], [-5.89, 5.66, 10.36], [-3.92, 4.53, 11.03], [-5.89, 5.66, 12.8], [-3.92, 4.53, 13.45], [-5.89, 3.4, 14.94], [-5.89, 5.66, 16.44], [-3.92, 4.53, 17.09], [-5.9, 5.7, 18.87], [-3.93, 4.57, 19.55], [-5.91, 3.47, 20.93], [-5.94, 5.64, 22.46], [-3.97, 4.6, 22.99], [-7.85, -4.53, 6.7], [-7.85, 4.53, 7.33], [-7.85, -6.79, 8.86], [-7.85, -4.53, 10.36], [-7.85, 4.53, 11.03], [-7.85, -4.53, 12.8], [-7.85, 4.53, 13.45], [0.0, 0.0, 14.94], [-7.85, -4.53, 16.44], [-7.85, 4.53, 17.09], [-7.86, -4.57, 18.82], [-7.86, 4.51, 19.54], [-9.73, 3.29, 21.07], [-7.8, -4.54, 22.67], [-7.79, 4.48, 23.18], [-1.96, 5.66, 6.7], [-7.85, -2.27, 7.33], [-1.96, 3.4, 8.86], [-1.96, 5.66, 10.36], [-7.85, -2.26, 11.03], [-1.96, 5.66, 12.8], [-7.85, -2.27, 13.45], [-1.96, 3.4, 14.94], [-1.96, 5.66, 16.44], [-7.85, -2.27, 17.09], [-1.97, 5.64, 18.81], [-7.89, -2.32, 19.54], [-1.96, 3.41, 21.01], [-1.92, 5.66, 22.64], [-7.83, -2.31, 23.27], [-1.96, -1.14, 6.7], [-1.96, 7.92, 7.33], [-3.92, 6.8, 8.86], [-1.96, -1.13, 10.36], [-1.96, 7.93, 11.03], [-1.96, -1.13, 12.8], [-1.96, 7.93, 13.45], [-3.92, 6.8, 14.94], [-1.96, -1.13, 16.44], [-1.96, 7.93, 17.09], [-1.94, -1.12, 18.82], [-1.97, 7.9, 19.55], [-3.85, 6.88, 20.92], [-1.92, -1.16, 22.6], [-1.97, 7.9, 23.24], [-5.36, 3.77, 45.14], [-7.59, 3.66, 44.38], [-7.93, 1.46, 43.5], [-6.79, 5.45, 41.47], [-6.09, 2.02, 40.66], [-9.39, 3.18, 39.83], [-5.32, 3.74, 37.89], [-7.56, 3.72, 37.06], [-7.92, 1.48, 36.24], [-6.79, 5.44, 34.29], [-6.09, 2.02, 33.46], [-9.39, 3.18, 32.64], [-5.32, 3.74, 30.7], [-7.58, 3.74, 29.87], [-7.95, 1.52, 29.06], [-6.66, 5.39, 27.16], [-5.89, 2.07, 26.16], [-9.28, 3.26, 25.44], [-1.44, 7.17, 45.14], [-3.67, 7.05, 44.38], [-4.01, 4.85, 43.5], [-2.87, 8.85, 41.47], [-2.17, 5.42, 40.66], [-5.47, 6.58, 39.83], [-1.4, 7.14, 37.89], [-3.64, 7.11, 37.06], [-4.0, 4.88, 36.24], [-2.87, 8.84, 34.29], [-2.17, 5.42, 33.46], [-5.47, 6.58, 32.64], [-1.4, 7.14, 30.7], [-3.63, 7.11, 29.84], [-3.98, 4.87, 29.08], [-2.75, 8.83, 27.01], [-2.02, 5.34, 26.21], [-5.14, 6.3, 25.58], [-2.42, 0.37, 45.14], [-4.65, 0.26, 44.38], [-4.99, -1.94, 43.5], [-3.85, 2.05, 41.47], [-3.15, -1.38, 40.66], [-6.45, -0.22, 39.83], [-2.38, 0.34, 37.89], [-4.62, 0.32, 37.06], [-4.98, -1.92, 36.24], [-3.85, 2.04, 34.29], [-3.15, -1.38, 33.46], [-6.45, -0.22, 32.64], [-2.38, 0.34, 30.7], [-4.62, 0.34, 29.83], [-4.98, -1.89, 29.07], [-3.65, 1.93, 27.01], [-2.94, -1.54, 25.95], [-6.59, -0.05, 25.33], [-6.34, -3.03, 45.14], [-0.72, 3.66, 44.38], [-1.07, 1.46, 43.5], [-7.78, -1.35, 41.47], [-7.07, -4.78, 40.66], [-2.53, 3.18, 39.83], [-6.3, -3.05, 37.89], [-8.54, -3.08, 37.06], [-1.06, 1.48, 36.24], [-7.77, -1.35, 34.29], [-7.07, -4.78, 33.46], [-2.53, 3.18, 32.64], [-6.3, -3.05, 30.7], [-8.54, -3.08, 29.84], [-1.04, 1.47, 29.07], [-7.64, -1.34, 27.05], [-6.91, -4.73, 26.27], [-2.2, 3.07, 25.49]], "relaxed_positions_A": [[-5.89, -1.14, 6.7], [-3.93, -2.27, 7.33], [-5.88, -3.39, 8.86], [-5.89, -1.13, 10.36], [-3.92, -2.26, 11.03], [-5.89, -1.13, 12.8], [-3.92, -2.27, 13.45], [-5.89, -3.4, 14.94], [-5.89, -1.13, 16.44], [-3.92, -2.27, 17.09], [-5.89, -1.14, 18.94], [-3.88, -2.23, 19.55], [-6.03, -3.48, 21.06], [-5.93, -1.17, 22.39], [-3.96, -2.24, 22.87], [-7.85, 2.26, 6.7], [-5.89, 1.13, 7.33], [-7.85, 0.01, 8.86], [-7.85, 2.26, 10.36], [-5.88, 1.13, 11.03], [-7.85, 2.27, 12.8], [-5.89, 1.13, 13.45], [-7.85, 0.0, 14.94], [-7.85, 2.27, 16.44], [-5.89, 1.13, 17.09], [-7.84, 2.26, 18.88], [-5.86, 1.16, 19.54], [-7.94, -0.04, 21.07], [-7.87, 2.25, 22.51], [-5.86, 1.12, 23.0], [-3.93, 2.26, 6.7], [-1.96, 1.13, 7.33], [-3.92, 0.01, 8.86], [-3.93, 2.26, 10.36], [-1.96, 1.13, 11.03], [-3.92, 2.27, 12.8], [-1.96, 1.13, 13.45], [-3.92, 0.0, 14.94], [-3.92, 2.27, 16.44], [-1.96, 1.13, 17.09], [-3.92, 2.29, 18.87], [-1.98, 1.13, 19.55], [-3.87, 0.07, 20.92], [-3.91, 2.31, 22.51], [-2.0, 1.15, 23.13], [-5.89, 5.66, 6.7], [-3.93, 4.53, 7.33], [-5.88, 3.4, 8.86], [-5.89, 5.66, 10.36], [-3.92, 4.53, 11.03], [-5.89, 5.66, 12.8], [-3.92, 4.53, 13.45], [-5.89, 3.4, 14.94], [-5.89, 5.66, 16.44], [-3.92, 4.53, 17.09], [-5.89, 5.69, 18.91], [-3.92, 4.56, 19.54], [-5.92, 3.42, 21.0], [-5.93, 5.65, 22.45], [-3.97, 4.59, 23.05], [-7.85, -4.53, 6.7], [-7.85, 4.53, 7.33], [-7.85, -6.79, 8.86], [-7.85, -4.53, 10.36], [-7.85, 4.53, 11.03], [-7.85, -4.53, 12.8], [-7.85, 4.53, 13.45], [0.0, 0.0, 14.94], [-7.85, -4.53, 16.44], [-7.85, 4.53, 17.09], [-7.86, -4.55, 18.85], [-7.86, 4.52, 19.53], [-9.79, 3.36, 21.07], [-7.83, -4.52, 22.6], [-7.83, 4.49, 23.19], [-1.96, 5.66, 6.7], [-7.85, -2.27, 7.33], [-1.96, 3.4, 8.86], [-1.96, 5.66, 10.36], [-7.85, -2.26, 11.03], [-1.96, 5.66, 12.8], [-7.85, -2.27, 13.45], [-1.96, 3.4, 14.94], [-1.96, 5.66, 16.44], [-7.85, -2.27, 17.09], [-1.96, 5.65, 18.84], [-7.88, -2.3, 19.53], [-1.94, 3.41, 21.04], [-1.95, 5.69, 22.6], [-7.83, -2.27, 23.23], [-1.96, -1.14, 6.7], [-1.96, 7.92, 7.33], [-3.92, 6.8, 8.86], [-1.96, -1.13, 10.36], [-1.96, 7.93, 11.03], [-1.96, -1.13, 12.8], [-1.96, 7.93, 13.45], [-3.92, 6.8, 14.94], [-1.96, -1.13, 16.44], [-1.96, 7.93, 17.09], [-1.96, -1.13, 18.86], [-1.97, 7.91, 19.54], [-3.84, 6.84, 20.97], [-1.95, -1.11, 22.56], [-1.97, 7.94, 23.23], [-5.31, 3.68, 45.08], [-7.54, 3.57, 44.32], [-7.88, 1.37, 43.43], [-6.75, 5.36, 41.41], [-6.04, 1.93, 40.59], [-9.34, 3.09, 39.77], [-5.27, 3.66, 37.83], [-7.51, 3.63, 37.0], [-7.87, 1.39, 36.17], [-6.74, 5.36, 34.23], [-6.04, 1.93, 33.4], [-9.34, 3.09, 32.58], [-5.27, 3.66, 30.63], [-7.53, 3.64, 29.83], [-7.86, 1.41, 29.0], [-6.63, 5.39, 27.22], [-5.91, 2.06, 26.31], [-9.27, 3.27, 25.44], [-1.39, 7.08, 45.08], [-3.62, 6.97, 44.32], [-3.96, 4.77, 43.43], [-2.82, 8.76, 41.41], [-2.12, 5.33, 40.59], [-5.42, 6.49, 39.77], [-1.35, 7.05, 37.83], [-3.59, 7.03, 37.0], [-3.95, 4.79, 36.17], [-2.82, 8.75, 34.23], [-2.12, 5.33, 33.4], [-5.42, 6.49, 32.58], [-1.35, 7.05, 30.63], [-3.59, 7.02, 29.79], [-3.91, 4.77, 29.01], [-2.71, 8.82, 27.04], [-2.01, 5.33, 26.27], [-5.15, 6.34, 25.61], [-2.37, 0.28, 45.08], [-4.6, 0.17, 44.32], [-4.94, -2.03, 43.43], [-3.8, 1.97, 41.41], [-3.1, -1.47, 40.59], [-6.4, -0.31, 39.77], [-2.33, 0.26, 37.83], [-4.57, 0.23, 37.0], [-4.93, -2.01, 36.17], [-3.8, 1.96, 34.23], [-3.1, -1.47, 33.4], [-6.4, -0.31, 32.58], [-2.33, 0.26, 30.63], [-4.58, 0.25, 29.81], [-4.91, -1.97, 29.0], [-3.63, 1.9, 27.08], [-2.94, -1.52, 26.04], [-6.61, 0.0, 25.37], [-6.29, -3.12, 45.08], [-0.67, 3.57, 44.32], [-1.02, 1.37, 43.43], [-7.73, -1.43, 41.41], [-7.02, -4.87, 40.59], [-2.48, 3.09, 39.77], [-6.25, -3.14, 37.83], [-8.5, -3.17, 37.0], [-1.01, 1.39, 36.17], [-7.72, -1.44, 34.23], [-7.02, -4.87, 33.4], [-2.48, 3.09, 32.58], [-6.25, -3.14, 30.63], [-8.49, -3.18, 29.81], [-0.97, 1.37, 29.0], [-7.63, -1.34, 27.11], [-6.9, -4.74, 26.35], [-2.24, 3.05, 25.52]], "largest_force_eV_per_A": 0.058}, "run_times": ["structure search with the learned potential PET-MAD and D3 (177 atoms): 241 s on 16 vCPUs (AMD EPYC).", "r²SCAN+rVV10 potentials and edges of a bulk crystal in our DFT code, 2 runs (3 to 5 atoms): 6 to 14 s each on 16 vCPUs (AMD EPYC, Intel Xeon).", "HSE06 band edges of a bulk crystal in our DFT code, 2 runs (3 to 5 atoms): 7 to 12 s each on 16 vCPUs (AMD EPYC).", "r²SCAN+rVV10 relaxation of a slab in our DFT code, 3 runs (72 to 177 atoms): 71 to 1,094 s each on 16 vCPUs (AMD EPYC, Intel Xeon).", "r²SCAN+rVV10 single point of a slab in our DFT code (177 atoms): 610 s on 60 vCPUs (Intel Xeon).", "r²SCAN+rVV10 single point of a slab in our DFT code, 2 runs (72 to 105 atoms): 139 to 202 s each on 16 vCPUs (AMD EPYC, Intel Xeon)."]}